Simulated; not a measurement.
{"formula": "La4Pd9Al24", "space_group": "P-1", "property": "plasma frequency and Fermi velocity", "method": {"name": "r²SCAN", "program": "The DFT code and BoltzTraP2 26.3.1", "known_error": "In our tests on 28 metals, its plasma frequencies missed the measured ones by 13% in the median and were mostly too high, most of all in the magnets Fe and FeSn, at 1.7 and 2.6 times the measured."}, "notes": ["BoltzTraP2 interpolated the bands from 1301 irreducible k-points. The sums over the Fermi surface are at 300 K, without spin–orbit coupling. The plasma frequency is Drude's, unscreened. All electrons are taken to have one mean free path λ, which isn't calculated. Correlations that make electrons heavier are left out."], "values": {"plasma_frequency_eV": 2.98, "rms_fermi_velocity_1e5_m_per_s": 5.49, "resistivity_times_mean_free_path_1e-16_ohm_m2": 32.7, "lowest_plasma_frequency_eV": 1.99, "highest_plasma_frequency_eV": 3.41, "resistivity_times_mean_free_path_along_best_axis_1e-16_ohm_m2": 25.5, "resistivity_times_mean_free_path_along_worst_axis_1e-16_ohm_m2": 69.9}, "structure": {"cell": {"a": 7.605, "b": 7.604, "c": 13.364, "alpha": 84.61, "beta": 79.08, "gamma": 60.19}, "sites": [["La", "2i", 0.0625, 0.3322, 0.8078], ["La", "2i", 0.2681, 0.9985, 0.1921], ["Pd", "1a", 0, 0, 0], ["Pd", "2i", 0.1164, 0.0051, 0.6351], ["Pd", "2i", 0.2064, 0.333, 0.3649], ["Pd", "2i", 0.329, 0.329, 0.0002], ["Pd", "2i", 0.4542, 0.3276, 0.6357], ["Al", "2i", 0.0214, 0.6665, 0.9475], ["Al", "2i", 0.1232, 0.6655, 0.6619], ["Al", "2i", 0.1469, 0.3333, 0.5582], ["Al", "2i", 0.186, 1.0002, 0.4418], ["Al", "2i", 0.1974, 0.8646, 0.8136], ["Al", "2i", 0.2314, 0.6563, 0.3389], ["Al", "2i", 0.3222, 0.6646, 0.0396], ["Al", "2i", 0.3511, 0.996, 0.9473], ["Al", "2i", 0.3978, 0.463, 0.816], ["Al", "2i", 0.4019, 0.3366, 0.1844], ["Al", "2i", 0.4465, 0.9902, 0.6623], ["Al", "2i", 0.4801, 0.6666, 0.5589]], "relaxed_in": "r²SCAN", "starting_structure": "a guess, made by putting other elements into another crystal's structure, and relaxing or resizing it with learned potentials"}, "ground_state": {"method": "r²SCAN", "program": "dft", "energy_above_hull_meV_per_atom": 0, "magnetic_order": "none"}, "notes_on_the_results": {"notes": ["The plasma frequency is 3.41 eV at 17° from b, 3.32 at 18° from the normal to the bc plane and 1.99 at 2° from the normal to the ab plane, with a root mean square of 2.98. On their own k-mesh, these sums have 0.20 states per eV and atom at the Fermi level.", "The resistivity times λ is 25.5 × 10⁻¹⁶ Ω m² at 17° from b, 26.2 at 19° from the normal to the bc plane and 69.9 at 2° from the normal to the ab plane, with a harmonic mean of 32.7."]}, "run_times": {"this_property": ["r²SCAN single point with band energies, 8 runs (37 atoms, 75 k-points): from 36 s (bands at 64 k-points) to 2.5 min (bands at 651 k-points) on 16 vCPUs (AMD EPYC), summing to 12 min.", "BoltzTraP2, band interpolation and Boltzmann transport, 4 runs (37 atoms, 8 bands): from 2 s (64 irreducible k-points) to 7 s (1,301 irreducible k-points) on 4 vCPUs (Intel Xeon), summing to 15 s.", "Together these used 3.3 vCPU-hours."]}}